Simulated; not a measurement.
{"series": "Pairs of a vacancy of Mg with a defect on a site of O in rock-salt MgO, at the charge +1", "what_changes": "the partner", "about": "These values are gathered from the members' own records, and the series may have further members that aren't given here. A pair of members is compared in the methods that have both. The methods disagree on it if two put it in opposite orders, each by more than any stated margin, and it's otherwise too close to tell if one is within that margin. Signs are counted likewise. A percentage is null where the mean size is within the margin. Agreement between methods doesn't show that they're right.", "quantities": [{"quantity": "the relaxation volume with the Fermi level tied to the conduction band's edge, in Å³", "methods_and_checks": ["Plane-wave PAW DFT, from supercells' stresses, with each method on its own lattice. Against measurements, and as a share of their mean size, HSE06 missed the volumes of 12 dopants in Si, Ge, GaAs and diamond by 20% on average, the pressure shifts of 16 levels in Si, Ge, GaAs and InP by 19%, and the traceless dipoles of 6 defects in Si and diamond by 26%, with every clear sign right. Most of those levels' shifts are largely the band's own. No other host was checked, and so no oxide or nitride."], "members": [{"member": "F on a site of O", "HSE06": 13.0, "DD-r²SCAN": 13.5, "HSEsol": 12.2}, {"member": "N on a site of O", "HSE06": 18.2, "DD-r²SCAN": 17.7, "r²SCAN": 17.1}], "agreement": {"margin": 0.7, "all methods": {"on_each_member's_sign": {"agree": 2, "disagree": 0}, "on_each_pair's_order": {"agree": 1, "disagree": 0}}, "DD-r²SCAN against HSE06": {"on_each_member's_sign": {"agree": 2, "disagree": 0}, "on_each_pair's_order": {"agree": 1, "disagree": 0}, "mean_difference": 0.0, "mean_absolute_difference_as_percent_of_the_mean_size": 3.2, "mean_absolute_difference_in_changes_between_members_as_percent_of_their_mean_size": 19.2}}}]}